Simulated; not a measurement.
{"series": "Local modes of an interstitial atom in zinc-blende ZnS", "what_changes": "the atom, with its charge", "about": "These values are gathered from the members' own records, and the series may have further members that aren't given here. A pair of members is compared in the methods that have both. The methods disagree on it if two put it in opposite orders, each by more than any stated margin, and it's otherwise too close to tell if one is within that margin. Signs are counted likewise. A percentage is null where the mean size is within the margin. Agreement between methods doesn't show that they're right.", "quantities": [{"quantity": "the harmonic wavenumber of the highest local vibrational mode of the defect's light atoms and their neighbours, in cm⁻¹", "methods_and_checks": ["Plane-wave PAW DFT in VASP, by finite displacements, in cells of 64 to 224 sites. Each method relaxes the defect itself, on one fixed lattice. A mode counts as local only outside the host's phonon bands, so a defect with none may still vibrate faster than one whose mode lies in a gap between them. Another method's value is for the mode that is highest in r²SCAN, though it may not be that method's own highest. It's r²SCAN's value times their ratio, which may be from a smaller cell or fewer k-points. A small v is a vacancy. For modes of H, r²SCAN passed a check against 43 measured lines, mostly stretches, in Si, Ge, III–V and II–VI compounds and oxides. Taking the anharmonic fundamental where one is given, it was 3.3% off on average and 12% at worst, and its changes between defects in one host were 15% off, with the right sign in all 61 that were over 3%. Ten of those stretches have only a harmonic value, which was 5% too high on average. With the same anharmonic shifts, HSE06 was about 4% off (mostly too high), PBEsol 6% (mostly too low) and RPBE 3%."], "members": [{"member": "H_i(+1)", "note": "In r²SCAN it lies 653% above the host's phonon bands. The light atom with the largest share is H (97%), which is nearest to S at 1.34 Å.", "r²SCAN": 2646.0, "HSE06": 2734.0, "PBEsol": 2505.0, "RPBE": 2596.0}, {"member": "H_i(-1)", "note": "In r²SCAN it lies 265% above the host's phonon bands. The light atom with the largest share is H (99%), which is nearest to Zn at 1.78 Å and Zn at 1.78 Å.", "r²SCAN": 1282.0, "HSE06": 1257.0, "PBEsol": 1212.0, "RPBE": 1209.0}], "agreement": {"margin": 10.0, "all methods": {"on_each_member's_sign": {"agree": 2, "disagree": 0}, "on_each_pair's_order": {"agree": 1, "disagree": 0}}, "HSE06 against r²SCAN": {"on_each_member's_sign": {"agree": 2, "disagree": 0}, "on_each_pair's_order": {"agree": 1, "disagree": 0}, "mean_difference": 31.5, "mean_absolute_difference_as_percent_of_the_mean_size": 2.9, "mean_absolute_difference_in_changes_between_members_as_percent_of_their_mean_size": 8.3}, "PBEsol against r²SCAN": {"on_each_member's_sign": {"agree": 2, "disagree": 0}, "on_each_pair's_order": {"agree": 1, "disagree": 0}, "mean_difference": -106.0, "mean_absolute_difference_as_percent_of_the_mean_size": 5.4, "mean_absolute_difference_in_changes_between_members_as_percent_of_their_mean_size": 5.2}, "RPBE against r²SCAN": {"on_each_member's_sign": {"agree": 2, "disagree": 0}, "on_each_pair's_order": {"agree": 1, "disagree": 0}, "mean_difference": -61.5, "mean_absolute_difference_as_percent_of_the_mean_size": 3.1, "mean_absolute_difference_in_changes_between_members_as_percent_of_their_mean_size": 1.7}}}]}